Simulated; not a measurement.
{"formula": "Sr5Si3F", "space_group": "I4/mcm", "property": "Bader charges", "method": {"name": "r²SCAN, with Bader's analysis of the density", "program": "our DFT code", "known_error": "In our tests on over 100 crystals, our DFT code's and VASP's mean charges of an element differed by 0.01 e in the median, and by about 0.3 e at most, in perchlorates, where our DFT code's match a calculation with all the electrons."}, "notes": ["Sites are numbered by element in the order of the structure's list, and are given only where an element's atoms differ by 0.05 e or more.", "A Bader charge is not an oxidation state: in a salt it's usually smaller, and in an alloy it also counts how the atoms share the space.", "Our own script averages the atoms' charges, and gives any maximum of the density on a bond between two like atoms of a non-metal or metalloid to those atoms.", "Electrons between the atoms, as in an electride, count as an atom's unless the density has a maximum there."], "caution": "The crystal's structure or ground state is in some doubt; see the notes after the results.", "structure": {"cell": {"a": 8.091, "c": 15.662}, "sites": [["Sr", "4c", 0, 0, 0], ["Sr", "16l", 0.1678, 0.6678, 0.1502], ["Si", "4a", 0, 0, 0.25], ["Si", "8h", 0.3949, 0.8949, 0], ["F", "4b", 0, 0.5, 0.25]], "relaxed_in": "r²SCAN", "starting_structure": "a guess, made by putting other elements into another crystal's structure, and relaxing or resizing it with learned potentials"}, "values": {"mean_charges_e": {"Sr": 1.35, "Si": -1.94, "F": -0.91}, "charges_of_unlike_sites_e": {"Sr1": 1.28, "Sr2": 1.36, "Si1": -2.46, "Si2": -1.68}, "mean_basin_volumes_Å3": {"Sr": 21.4, "Si": 44.5, "F": 15.7}}, "ground_state": {"method": "r²SCAN", "program": "our DFT code", "energy_above_hull_meV_per_atom": 7, "magnetic_order": "ferromagnetic", "kind_of_order_is_decided_in_this_method": false}, "notes_on_the_results": {"notes": ["The remaining notes are on the crystal's structure and ground state.", "The magnetic order is undecided, since a rougher run with opposed spins, which are slight within the atomic spheres, ended near or below parallel spins and wasn't followed up. DFT often gives a metal weak moments that the real one lacks, so this one's may not be real."]}, "run_times": {"this_property": ["Our DFT code, r²SCAN single point with Bader charges (18 atoms, 200 k-points, spin-polarised): 40 s on 16 vCPUs (AMD EPYC)."]}}